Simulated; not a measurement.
{"reaction": "Ir(acac)(cod) + CH3OH → Ir(CH3O)(cod) + Hacac", "what": "Protolysis in the gas: the CH3O of CH3OH takes the place of acac on Ir, and that leaves with its H.", "abbreviations": {"Hacac": "acetylacetone (enol), C5H8O2", "acac": "acetylacetonate, C5H7O2", "cod": "1,5-cyclooctadiene, C8H12"}, "about": "One reaction of two uncharged molecules in the gas. The first is a precursor for atomic layer or chemical vapour deposition, a fragment of one or the product of its earlier exchanges, and the other a co-reactant, etchant, by-product or radical that it may meet. Such reactions run where doses overlap, and are only analogues of those on a surface. The reaction was listed by rule, so the same pair may react faster in another way, and its molecules may never have been made. Each is taken as a monomer, though some, such as BH3 and many of Al's, dimerise. Formulas show which atoms are joined, and no multiple bonds.", "method": {"program": "PySCF 2.15.1, in Gaussian basis sets with density fitting. Elements beyond Kr have scalar-relativistic core potentials, and lighter ones no relativity.", "search": "The learned potential OrbMol-v2 searched each molecule's shapes, conformers and spins. It sought the path from random guesses with the bonds half made, and by drawing the free molecules together, and followed each saddle down on both sides. Isomers of one complex are taken to interconvert freely.", "structures": "The lowest few forms of each molecule and the lowest path's saddles were relaxed in ωB97X-D3(BJ), in def2-TZVP with def2-SVP on C and H. So were that path's intermediates, and the reactants' complex and the deepest one where the potential binds them by over 34 kJ/mol, in one whole spin. That functional also gave the harmonic vibrations (by finite differences), the dipoles, the Mayer bond orders and the Hirshfeld charges, whose free atoms are spherical, spin-restricted Hartree–Fock ones.", "energies": "Single points on those structures in def2-TZVPD, with no counterpoise correction. ωB97M-V is the main method, and each molecule has the spin that is lowest in it. Open shells are unrestricted, and so is a singlet saddle, pair's complex or molecule with a partly filled d shell, where ωB97X-D3(BJ) finds that lower. Those states were tested for stability only in that functional, from which the others start. The d⁰ molecules of Cr, Ru and Os were tested too, unless a doubt says otherwise, but are taken as open shells only where all four functionals prefer that by 8 kJ/mol or more, since exact exchange favours it. Other singlet molecules are restricted and untested. r²SCAN has no exact exchange, and usually puts barriers too low. Spin–orbit coupling is left out, but for the levels of free O, OH and halogen atoms, which are from separate first-order PBE0 runs in our DFT code.", "thermal_terms": "Ideal gases at 1 bar, of rigid rotors with unscaled harmonic vibrations, each in one conformer. The entropy of modes under about 100 cm⁻¹ is damped by Grimme's formula. All the methods share these terms.", "rates": "Transition-state theory from the free reactants over each saddle, with Eckart's tunnelling. That is in series with their meeting, as hard spheres 5 Å across, and with the products' parting, by detailed balance with such a meeting (or for a single product, with its falling apart at kT/h). They're forward rates, in the limit of high pressure, with any complex in a steady state. An error of 10 kJ/mol changes one eightfold at 300 °C. The shared entropies' error can be tenfold too, and isn't in the spread."}, "known_errors": ["Against measurements on small molecules, ωB97M-V missed three of our five marks. Its reaction enthalpies are off by 7 kJ/mol on average (8%) in 27 cases with no transition metal, which passed, and by 20 (24%) in 14 with one, which missed. Its 16 rates of abstraction are off threefold on average, which passed. Its 12 other rates are off twentyfold, and their changes between like cases by 106%, which missed. The worst are its only two of transition metals: Ti(NMe2)4 with NH3 is ten million times too slow, for no known reason, and Fe(CO)4 with H2, which changes spin, 20,000 times too fast. Its 20 activation energies are off by 7 kJ/mol (42%), which missed. In that order CCSD(T), which lacks that Ti case, is off by 6%, 16%, elevenfold, eightfold and 21%. Four more cases have no calculated rate. Nearly all the rates are of silanes and germanes, and none is of Mo, W, Ru, Rh or Ir, nor of an exchange between centres, a silylation, an addition to an oxo or a transfer of O.", "In 47 random cases with a rate, most of them small, a separate search from other random starts gave one over ten times higher in 1 (2%), by 300,000 times, and over ten times lower in 2.", "DFT refines only the potential's lowest saddle for a stage, unless that fails. "], "molecules": {"Ir(acac)(cod)": {"spin": "singlet", "reacting_bonds": ["Ir–O 2.06 Å, order 0.44; summed over that group's 2 donor atoms, 0.87"], "charges_e": ["Ir +0.20"], "dipole_D": 1.87, "symmetry_number": 2}, "CH3OH": {"spin": "singlet", "reacting_bonds": ["H–O 0.96 Å, order 0.98"], "dipole_D": 1.78, "symmetry_number": 1}, "Ir(CH3O)(cod)": {"spin": "singlet", "reacting_bonds": ["Ir–O 1.93 Å, order 0.77"], "charges_e": ["Ir +0.30"], "dipole_D": 1.93, "symmetry_number": 1}, "Hacac": {"spin": "singlet", "reacting_bonds": ["H–O 1.01 Å, order 0.86"], "dipole_D": 3.23, "symmetry_number": 1}}, "reaction_enthalpy_at_298_K_kJ_mol": {"ωB97M-V": 152.7, "PW6B95-D3(BJ)": 144.8, "PBE0-D3(BJ)": 141.7, "r²SCAN-D4": 142.4, "range": "11.0 kJ/mol, 8% of their mean size", "signs": "agree"}, "of_which_zero_point_kJ_mol": -1.5, "reaction_entropy_at_298_K_J_mol_K": 34.8, "ωB97M-V_reaction_free_energy_at_1_bar_kJ_mol": {"100 °C": 139.5, "200 °C": 135.8, "300 °C": 132.2, "400 °C": 128.5}, "paths": [{"whole_spin": "singlet", "tries": 72, "path": "The lowest found. A lower one may exist.", "stages": [{"no_barrier": "On the potential the free products can fall together into the reactants' complex with no barrier. ωB97X-D3(BJ) single points at 20 places on that approach, from +8 to -189 kJ/mol over those molecules in their lowest spins, show none over 4 kJ/mol, though one between two of them wouldn't show, and that functional and basis tend to bind more than ωB97M-V does."}], "lowest_complexes_found": [{"what": "the products' complex", "enthalpy_over_the_free_reactants_at_298_K_kJ_mol": {"ωB97M-V": 60.0, "PW6B95-D3(BJ)": 61.6, "PBE0-D3(BJ)": 58.3, "r²SCAN-D4": 49.9, "range": "11.7 kJ/mol, 20% of their mean size", "signs": "agree"}, "entropy_at_298_K_J_mol_K": -159.2, "parting": ["Ir–O 2.14 Å, order 0.24", "H–O 4.12 Å, order 0.00"], "forming": ["Ir–O 2.00 Å, order 0.66", "H–O 0.99 Å, order 0.91"], "charge_on_the_first_reactants_atoms_e": 0.17}]}], "rates": {"no_saddle": "The methods enter only by the reaction's free energy, so their agreement says nothing of the rate's error.", "°C": [100, 200, 300, 400], "log10_rate_constant_cm3_per_molecule_and_s": {"ωB97M-V": [-29.1, -24.5, -21.6, -19.4], "PW6B95-D3(BJ)": [-28.0, -23.7, -20.8, -18.8], "PBE0-D3(BJ)": [-27.6, -23.3, -20.6, -18.6], "r²SCAN-D4": [-27.7, -23.4, -20.6, -18.6], "range": [1.5, 1.2, 1.0, 0.8]}, "ωB97M-V_log10_chance_per_collision": [-19.7, -15.2, -12.3, -10.2], "ωB97M-V_limited_at_300_°C_by": "the products' parting, so this is only a ceiling, and the need to line up can make the real rate far lower"}, "run_times": ["search over shapes, conformers and spins, with the learned potential OrbMol-v2, 2 runs (26 to 35 atoms): 109 to 185 s each on 16 vCPUs (AMD EPYC).", "ωB97X-D3(BJ) relaxations and vibrations, and single points in four functionals, in PySCF (35 atoms): 6,619 s on 16 vCPUs (AMD EPYC).", "search over shapes, conformers and spins, with the learned potential OrbMol-v2, 2 runs (6 to 15 atoms): 12 to 67 s each on 4 vCPUs (AMD EPYC).", "ωB97X-D3(BJ) relaxations and vibrations, and single points in four functionals, in PySCF (6 atoms): 31 s on 4 vCPUs (AMD EPYC).", "ωB97X-D3(BJ) relaxations and vibrations, and single points in four functionals, in PySCF, 2 runs (15 to 26 atoms): 399 to 4,211 s each on 8 vCPUs (AMD EPYC).", "search for a reaction's path, with the learned potential OrbMol-v2 (41 atoms): 2,354 s on 16 vCPUs (AMD EPYC).", "ωB97X-D3(BJ) single points along a path, in PySCF (41 atoms): 2,567 s on 32 vCPUs (AMD EPYC).", "ωB97X-D3(BJ) relaxation of a complex, its vibrations, and single points in four functionals, in PySCF (41 atoms): 12,391 s on 32 vCPUs (AMD EPYC)."]}